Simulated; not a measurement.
{"formula": "LiSbAt4", "space_group": "C2/m", "property": "orbital make-up of the electronic states", "method": {"name": "r²SCAN+rVV10, with Löwdin's projections of the states", "program": "our DFT code", "known_error": "In our tests on 61 crystals, our DFT code and VASP agreed within 0.05 eV on a centre and 1 point on a share nine times in ten, but another choice of orbitals often changes a share by 10 to 60% of itself, and typically moves a centre by 0.1 eV, or by 0.3 for an early metal's d and 0.7 for a metal's p."}, "notes": ["Our DFT code projects the states on free atoms' orbitals, made orthogonal by Löwdin's method, and our own script averages over energy, so counts and shares are approximate.", "A shell's centre is the mean energy of the middle 80% of its filled states, over all its element's atoms, and its marks are the means around their 10% and 90% points. Its count includes its share of the bonds, so a formally empty shell has one too.", "Energies are from the valence-band top, and states are counted down to −17 eV. A shell may have gaps between its marks, so its centre is a mean and needn't be a level. Weight in a distant band can pull a mark far out, and the centre too.", "The shares of the highest filled and the lowest empty state are means over any states that are degenerate with them. Those within 0.3 eV can differ, since a flatter band nearby can outweigh that state.", "The rest of the states lies in shells that aren't named, such as most elements' outer s, or in no orbital, as between the atoms. Most metals' empty p shells aren't projected on, so their neighbours' counts and shares take in part of that weight.", "These states are calculated without spin–orbit coupling, which would split At 6p and Sb 5p, and could mix or swap the make-up of the band edges.", "The remaining notes are on the crystal's structure and ground state.", "Nearly all the compounds of At from which the hull is built are copies of like elements' compounds, so a missing competing phase is likelier than usual.", "Spin–orbit coupling, left out unless a result names it, is strong in At. In our r²SCAN tests it raised four astatides' formation energies by 0.2 eV per At atom, lowered KAtF₄'s by as much, and narrowed the astatides' gaps by up to 0.9 eV.", "The ground state's two gaps alone don't show whether spin–orbit coupling has inverted the bands.", "Without spin–orbit coupling, a narrow gap in r²SCAN+rVV10 of a compound of Sb, Te, Hg or Tl can be too wide as well as too narrow.", "With spin–orbit coupling a gap in r²SCAN+rVV10 is usually too narrow, unless the bands are inverted, so it needn't be nearer the real one than the gap without."], "structure": {"cell": {"a": 15.933, "b": 4.352, "c": 7.572, "beta": 117.76}, "sites": [["Li", "2a", 0, 0, 0], ["Sb", "2d", 0, 0.5, 0.5], ["At", "4i", 0.1337, 0, 0.464], ["At", "4i", 0.3763, 0, 0.0416]], "relaxed_in": "r²SCAN+rVV10", "starting_structure": "a guess, made by putting other elements into another crystal's structure, with its cell estimated from like compounds, by learned potentials and a fit to DFT's volumes"}, "values": {"filled_shells": {"Sb 5s": {"electrons_per_atom": 2.0, "centre_eV": -8.54, "lower_mark_eV": -10.4, "upper_mark_eV": -1.5}, "Sb 5p": {"electrons_per_atom": 2.6, "centre_eV": -3.55, "lower_mark_eV": -8.2, "upper_mark_eV": -2.2}, "At 6p": {"electrons_per_atom": 5.3, "centre_eV": -1.71, "lower_mark_eV": -3.7, "upper_mark_eV": -0.4}}, "shares_within_0.3_eV_of_the_valence_band_top_percent": {"At 6p": 93, "Sb 5s": 6, "the rest": 1}, "shares_within_0.3_eV_of_the_conduction_band_bottom_percent": {"Sb 5p": 63, "At 6p": 29, "the rest": 8}, "shares_of_the_highest_filled_state_percent": {"At 6p": 88, "Sb 5s": 11, "the rest": 1}, "shares_of_the_lowest_empty_state_percent": {"Sb 5p": 67, "At 6p": 23, "the rest": 9}}, "ground_state": {"method": "r²SCAN+rVV10", "program": "our DFT code", "energy_above_hull_meV_per_atom": 7, "magnetic_order": "none"}, "run_times": {"this_property": ["Our DFT code, r²SCAN+rVV10 single point with density of states (6 atoms, 144 k-points, 1,521-point k-mesh for the density of states): 53 s on 16 vCPUs (Intel Xeon)."]}}